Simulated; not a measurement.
{"series": "On the (110) face of a copper(I) halide, a metal atom takes 2 PMe₃", "what_changes": "the compound", "about": "These values are gathered from the members' own records, and the series may have further members that aren't given here. A pair of members is compared in the methods that have both. The methods disagree on it if two put it in opposite orders, each by more than any stated margin, and it's otherwise too close to tell if one is within that margin. Signs are counted likewise. A percentage is null where the mean size is within the margin. Agreement between methods doesn't show that they're right.", "quantities": [{"quantity": "the energy to take up the last ligand, in eV"}, {"quantity": "the energy for the atom to leave with its ligands, in eV"}, {"quantity": "the energy of the whole removal from this site, in eV"}, {"quantity": "the energy of the whole removal from the bulk crystal, in eV", "methods_and_checks": ["A model of a step in thermal atomic layer etching. Materials and reagents are varied systematically, so this pair needn't be a known or workable etch. Each value is the energy of its equation's right side less the left, so a large positive one is a very unfavourable step. What isn't in square brackets is a gas. Each gas is the one written molecule, though some would condense or form dimers, as those of Al and Ga do strongly. Plane-wave PAW DFT, with no zero-point terms. Learned potentials proposed the structures, r²SCAN+rVV10 converged them, and any other method is a single point on those. RPBE has no dispersion term, so can put a state that dispersion binds, as it does a large adsorbed molecule, far too high. This sort of step hasn't been checked against measurements on surfaces. With two or more ligands on the atom, one search alone can miss a far lower form. "], "members": [{"member": "CuBr", "note": "[Cu's share of the crystal] + 2 PMe₃ → CuBr(PMe₃)₂. Its own record lists a doubt.", "r²SCAN+rVV10": -1.0, "HSE06-D3(BJ)": -0.59, "rev-vdW-DF2": -0.93, "RPBE": -1.18, "ωB97M-V": -0.65}, {"member": "CuCl", "note": "[Cu's share of the crystal] + 2 PMe₃ → CuCl(PMe₃)₂. Its own record lists a doubt.", "r²SCAN+rVV10": -0.94, "HSE06-D3(BJ)": -0.61, "rev-vdW-DF2": -0.91, "RPBE": -1.18, "ωB97M-V": -0.64}, {"member": "CuI", "note": "[Cu's share of the crystal] + 2 PMe₃ → CuI(PMe₃)₂. Its own record lists a doubt.", "r²SCAN+rVV10": -0.88, "HSE06-D3(BJ)": -0.41, "rev-vdW-DF2": -0.79, "RPBE": -1.05, "ωB97M-V": -0.54}], "agreement": {"margin": 0.03, "all methods but RPBE": {"on_each_member's_sign": {"agree": 3, "disagree": 0}, "on_each_pair's_order": {"agree": 2, "disagree": 0, "too_close_to_tell": 1}}, "all methods": {"on_each_member's_sign": {"agree": 3, "disagree": 0}, "on_each_pair's_order": {"agree": 2, "disagree": 0, "too_close_to_tell": 1}}, "HSE06-D3(BJ) against r²SCAN+rVV10": {"on_each_member's_sign": {"agree": 3, "disagree": 0}, "on_each_pair's_order": {"agree": 2, "disagree": 0, "too_close_to_tell": 1}, "mean_difference": 0.403, "mean_absolute_difference_as_percent_of_the_mean_size": 42.9, "mean_absolute_difference_in_changes_between_members_as_percent_of_their_mean_size": 116.7}, "rev-vdW-DF2 against r²SCAN+rVV10": {"on_each_member's_sign": {"agree": 3, "disagree": 0}, "on_each_pair's_order": {"agree": 2, "disagree": 0, "too_close_to_tell": 1}, "mean_difference": 0.0633, "mean_absolute_difference_as_percent_of_the_mean_size": 6.7, "mean_absolute_difference_in_changes_between_members_as_percent_of_their_mean_size": 50.0}, "ωB97M-V against r²SCAN+rVV10": {"on_each_member's_sign": {"agree": 3, "disagree": 0}, "on_each_pair's_order": {"agree": 2, "disagree": 0, "too_close_to_tell": 1}, "mean_difference": 0.33, "mean_absolute_difference_as_percent_of_the_mean_size": 35.1, "mean_absolute_difference_in_changes_between_members_as_percent_of_their_mean_size": 41.7}, "RPBE against r²SCAN+rVV10": {"on_each_member's_sign": {"agree": 3, "disagree": 0}, "on_each_pair's_order": {"agree": 2, "disagree": 0, "too_close_to_tell": 1}, "mean_difference": -0.197, "mean_absolute_difference_as_percent_of_the_mean_size": 20.9, "mean_absolute_difference_in_changes_between_members_as_percent_of_their_mean_size": 58.3}}}]}